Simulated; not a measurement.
{"material": "Fm-3m Ar(111) on P6₃/mmc InSe(0001)", "family": "junctions of semiconductors and insulators", "design": {"substrate": "InSe", "film": "Ar", "fit": 1}, "method": "One abrupt interface between two stoichiometric slabs in vacuum, at 0 K, with the film strained to the substrate. Indices are on the axes of each space group's standard setting. Each crystal was relaxed beforehand in r²SCAN+rVV10 in VASP. The learned potential PET-MAD ranked its faces and endings, and with D3 chose the arrangement, and but for magnetic metals and some other magnets set the film's thinning and inner displacements and each slab's far face, which DFT holds as they are. r²SCAN+rVV10 in our DFT code (PAW, 480 eV, dipole correction) relaxed up to 6 Å on each side of the interface, and the same atoms of each slab alone, for up to three pairs of endings. The values are those of the pair with the highest work of separation less the cost of its two cuts, which is the potential's less what the bare slabs gain in DFT. Band edges are those of the unstrained bulk crystals in HSE06, plus any spin–orbit shift from r²SCAN in VASP, lined up by the atoms' potentials in each slab's middle, and followed to the interface along any field there.", "check_against_measurements": {"summary": "The valence offsets were compared with published measurements on 103 pairs, whatever face was measured, and the conduction offsets on 40, many of them derived from measured gaps. They were 0.91 and 0.93 eV off (root mean square). Half of the valence offsets were within 0.38 eV, but 19 missed by over 1 eV, and the worst by 3.9 eV. Sorted afterwards, those with a face that is said to be made neutral by a partly filled plane, or with a warning of a field, did no better than predicting no change, and those with a gap of over 6 eV were about 1.2 eV off. The work and the dipole are unchecked. About a fifth of the library was added after this comparison: most of its magnets, ordered alloys and semimetals, every crystal of over 24 atoms, and those with Pr, Nd or a noble gas.", "properties": {"valence offset": {"bar": "missed, with a mean error in a change of 0.92 eV, against a bar of 0.35 and 1.76 for predicting no change", "least_change_taken_as_resolved": "0.95 eV"}, "conduction offset": {"bar": "missed, with a mean error in a change of 0.70 eV, against a bar of 0.35 and 1.42 for predicting no change", "least_change_taken_as_resolved": "0.95 eV"}}}, "known_limit": "Our DFT code often warns that a k-mesh, which is shifted off Γ, lacks the crystal's symmetry. For 107 bulk crystals with that warning, the HSE06 gaps were within 0.1 eV of VASP's. Its effect on the slabs is untested.", "warnings": ["Nothing tests how far the two crystals would react in time, or whether this interface could be grown. Other faces, endings or oxygen contents can give very different values."], "caution": "Some of these results are doubtful; see the notes after them.", "substrate": {"formula": "InSe", "space_group": "P6_3/mmc", "lattice_lengths_A": [4.026, 4.026, 16.911], "face": "(0001)", "cells_in_the_ending": 1, "outer_planes_before_relaxing": "Se, In at 1.3 Å", "on_the_relaxed_bare_face": "each element's outermost atom lies at a depth of 0.0 Å for Se and 1.3 Å for In", "hse06_gap_eV": 1.12, "r2scan_rvv10_gap_without_spin_orbit_coupling_eV": 0.81, "spin_orbit_coupling_included": true, "bare_ionisation_energy_eV": 5.69, "bare_electron_affinity_eV": 4.57}, "film": {"formula": "Ar", "space_group": "Fm-3m", "lattice_lengths_A": [5.176, 5.176, 5.176], "face": "(111)", "cells_in_the_ending": 1, "outer_planes_before_relaxing": "Ar, Ar at 3.0 Å", "note": "The lattice lengths are the unstrained crystal's, and the bare levels the strained film's.", "hse06_gap_eV": 10.41, "r2scan_rvv10_gap_without_spin_orbit_coupling_eV": 9.53, "spin_orbit_coupling_included": false, "bare_ionisation_energy_eV": 10.87, "bare_electron_affinity_eV": 0.46}, "fit": "4 cells of Ar(111) on 3 of InSe(0001), with [1-10] along [1-100], in 42.1 Å² and 64 atoms; the film is strained by −4.8% and −4.8% in the plane and +4.0% along its normal", "values": {"valence_offset_eV": -5.26, "conduction_offset_eV": 4.03, "work_of_separation_J_per_m2": 0.12, "shortest_distance_across_A": 3.78, "interface_dipole_eV": -0.08, "alignment": "straddling (type I), with the lower conduction edge in InSe and the higher valence edge in InSe"}, "standard_errors": {}, "definitions": {"valence_offset_eV": "The film's valence edge less the substrate's.", "conduction_offset_eV": "The film's conduction edge less the substrate's.", "work_of_separation_J_per_m2": "The energy to part the interface into two relaxed slabs, with the film still strained.", "shortest_distance_across_A": "The shortest distance between an atom of the substrate and one of the film.", "interface_dipole_eV": "How far joining raises the film's levels against the substrate's, from where a common vacuum level puts them."}, "search": ["the learned potential PET-MAD, with D3's dispersion, relaxed 32 placings, and has a work of separation of 0.11 J/m² for this one", "InSe ends, before relaxing and in one cell of its face, in Se, In at 1.3 Å"], "other_endings": [], "bonding": "shortest distance across 3.78 Å (Ar–Se, the film's atom first); contacts within 1.17 times their covalent radii and 0.7 Å of both atoms' shortest: none", "structure": {"cell_A": [[0.0, 6.973, 0.0], [-6.038, -3.486, 0.0], [0.0, 0.0, 60.48]], "symbols": "Se In In Se Se In In Se Se In In Se Se In In Se Se In In Se Se In In Se Se In In Se Se In In Se Se In In Se Ar Ar Ar Ar Ar Ar Ar Ar Ar Ar Ar Ar Ar Ar Ar Ar Ar Ar Ar Ar Ar Ar Ar Ar Ar Ar Ar Ar", "substrate_atoms": 36, "positions_from_the_learned_potential_A": [[-4.02, 2.33, 7.57], [-2.01, 1.17, 8.83], [-2.01, 1.16, 11.63], [-4.03, 2.32, 12.9], [-2.01, 1.16, 16.03], [-4.03, 2.32, 17.3], [-4.03, 2.32, 20.09], [-2.01, 1.16, 21.36], [-4.03, 2.32, 24.48], [-2.01, 1.16, 25.75], [-2.02, 1.14, 28.55], [-4.03, 2.31, 29.8], [-6.03, -1.16, 7.57], [-4.02, -2.32, 8.83], [-4.03, -2.32, 11.63], [-6.04, -1.16, 12.9], [-4.03, -2.32, 16.03], [-6.04, -1.16, 17.3], [-6.04, -1.16, 20.09], [-4.03, -2.32, 21.36], [-6.04, -1.16, 24.48], [-4.02, -2.32, 25.75], [-4.03, 4.64, 28.55], [-0.0, 2.32, 29.82], [-2.01, -1.16, 7.57], [-6.03, 1.17, 8.83], [-6.04, 1.16, 11.63], [-2.01, 5.81, 12.9], [-6.04, 1.16, 16.03], [-2.01, 5.81, 17.3], [-2.01, 5.81, 20.09], [-6.04, 1.16, 21.36], [-2.01, 5.81, 24.48], [-0.0, 4.65, 25.75], [-0.01, 4.64, 28.54], [-2.02, 5.8, 29.83], [-0.42, 1.08, 52.91], [-4.45, -2.41, 49.73], [-5.43, -0.67, 46.51], [-0.4, 1.08, 43.4], [-4.43, -2.41, 40.29], [-3.59, -0.65, 37.26], [-5.08, 3.88, 33.08], [-0.42, 4.57, 52.91], [-4.45, 1.08, 49.73], [-5.43, 2.82, 46.51], [-0.4, 4.56, 43.4], [-4.43, 1.08, 40.29], [-3.62, 2.86, 36.31], [-5.09, 0.36, 33.95], [-3.44, -0.66, 52.91], [-1.43, -0.67, 49.73], [-2.41, 1.08, 46.51], [-3.42, -0.67, 43.4], [-1.41, -0.67, 40.29], [-0.6, 1.12, 36.32], [-2.06, 5.58, 34.02], [-3.44, 2.83, 52.91], [-1.43, 2.82, 49.73], [-2.41, 4.56, 46.51], [-3.42, 2.82, 43.4], [-1.41, 2.82, 40.29], [-0.57, 4.57, 37.26], [-2.07, 2.09, 33.08]], "relaxed_positions_A": [[-4.02, 2.33, 7.57], [-2.01, 1.17, 8.83], [-2.01, 1.16, 11.63], [-4.03, 2.32, 12.9], [-2.01, 1.16, 16.03], [-4.03, 2.32, 17.3], [-4.03, 2.32, 20.09], [-2.01, 1.16, 21.36], [-4.03, 2.32, 24.48], [-2.01, 1.16, 25.75], [-2.02, 1.14, 28.55], [-4.03, 2.31, 29.8], [-6.03, -1.16, 7.57], [-4.02, -2.32, 8.83], [-4.03, -2.32, 11.63], [-6.04, -1.16, 12.9], [-4.03, -2.32, 16.03], [-6.04, -1.16, 17.3], [-6.04, -1.16, 20.09], [-4.03, -2.32, 21.36], [-6.04, -1.16, 24.48], [-4.02, -2.32, 25.75], [-4.03, 4.64, 28.55], [-0.0, 2.32, 29.82], [-2.01, -1.16, 7.57], [-6.03, 1.17, 8.83], [-6.04, 1.16, 11.63], [-2.01, 5.81, 12.9], [-6.04, 1.16, 16.03], [-2.01, 5.81, 17.3], [-2.01, 5.81, 20.09], [-6.04, 1.16, 21.36], [-2.01, 5.81, 24.48], [-0.0, 4.65, 25.75], [-0.01, 4.64, 28.54], [-2.02, 5.8, 29.83], [-0.42, 1.08, 52.91], [-4.45, -2.41, 49.73], [-5.43, -0.67, 46.51], [-0.4, 1.08, 43.4], [-4.43, -2.41, 40.29], [-3.59, -0.65, 37.26], [-5.08, 3.88, 33.08], [-0.42, 4.57, 52.91], [-4.45, 1.08, 49.73], [-5.43, 2.82, 46.51], [-0.4, 4.56, 43.4], [-4.43, 1.08, 40.29], [-3.62, 2.86, 36.31], [-5.09, 0.36, 33.95], [-3.44, -0.66, 52.91], [-1.43, -0.67, 49.73], [-2.41, 1.08, 46.51], [-3.42, -0.67, 43.4], [-1.41, -0.67, 40.29], [-0.6, 1.12, 36.32], [-2.06, 5.58, 34.02], [-3.44, 2.83, 52.91], [-1.43, 2.82, 49.73], [-2.41, 4.56, 46.51], [-3.42, 2.82, 43.4], [-1.41, 2.82, 40.29], [-0.57, 4.57, 37.26], [-2.07, 2.09, 33.08]], "largest_force_eV_per_A": 0.032}, "notes_on_the_results": {"warnings": ["The joined cell has rearranged, moving an atom of Ar in Ar by 2.0 Å, and another search could end elsewhere.", "Alone, the slab of Ar has rearranged, moving an atom of Ar by 2.2 Å, much as in the joined cell. Its bare levels are that slab's, and the work is measured against it."]}, "run_times": ["structure search with the learned potential PET-MAD and D3 (64 atoms): 123 s on 16 vCPUs (AMD EPYC).", "r²SCAN+rVV10 potentials and edges of a bulk crystal in our DFT code, 2 runs (1 to 8 atoms): 8 to 9 s each on 16 vCPUs (Intel Xeon).", "HSE06 band edges of a bulk crystal in our DFT code, 2 runs (1 to 8 atoms): 5 to 14 s each on 16 vCPUs (AMD EPYC, Intel Xeon).", "r²SCAN+rVV10 relaxation of a slab in our DFT code, 3 runs (28 to 64 atoms): 15 to 54 s each on 16 vCPUs (AMD EPYC).", "r²SCAN+rVV10 single point of a slab in our DFT code, 3 runs (28 to 64 atoms): 9 to 54 s each on 16 vCPUs (AMD EPYC)."]}